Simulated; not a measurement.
{"formula": "Y2AgGa3", "space_group": "P6_3/mmc", "property": "orbital make-up of the electronic states", "method": {"name": "r²SCAN, with Löwdin's projections of the states", "program": "our DFT code", "known_error": "In our tests on 61 crystals, our DFT code and VASP agreed within 0.05 eV on a centre and 1 point on a share nine times in ten, but another choice of orbitals often changes a share by 10 to 60% of itself, and typically moves a centre by 0.1 eV, or by 0.3 for an early metal's d and 0.7 for a metal's p."}, "notes": ["Our DFT code projects the states on free atoms' orbitals, made orthogonal by Löwdin's method, and our own script averages over energy, so counts and shares are approximate.", "A shell's centre is the mean energy of the middle 80% of its filled states, over all its element's atoms, and its marks are the means around their 10% and 90% points. Its count includes its share of the bonds, so a formally empty shell has one too.", "Energies are from the Fermi level, and states are counted down to −12 eV, or −17 for Y 4d, Ga 4s and Ga 4p. A shell may have gaps between its marks, so its centre is a mean and needn't be a level. Weight in a distant band can pull a mark far out, and the centre too.", "Densities of states are of both spins, and are converged to about 5%, except beside narrow peaks and in dips. Those at the Fermi level are averaged over about 0.1 eV, so beside a steep edge they take in its tail.", "The rest of the states lies in shells that aren't named, such as most elements' outer s, or in no orbital, as between the atoms. Most metals' empty p shells aren't projected on, so their neighbours' counts and shares take in part of that weight.", "The d shell of Y is wide enough to take in part of the neighbours' states, so its weight in the filled states and at the Fermi level can be too high."], "caution": "The crystal's structure or ground state is in some doubt; see the notes after the results.", "structure": {"cell": {"a": 8.844, "c": 7.353}, "sites": [["Y", "2b", 0, 0, 0.25], ["Y", "6h", 0.4959, 0.9918, 0.25], ["Ag", "4f", "1/3", "2/3", 0.5386], ["Ga", "12k", 0.1656, 0.3312, 0.4792]], "relaxed_in": "r²SCAN", "starting_structure": "a guess, made by putting other elements into another crystal's structure, and relaxing or resizing it with learned potentials"}, "values": {"filled_shells": {"Y 4d": {"electrons_per_atom": 2.1, "centre_eV": -2.34, "lower_mark_eV": -6.7, "upper_mark_eV": -0.3}, "Ag 4d": {"electrons_per_atom": 9.7, "centre_eV": -5.45, "lower_mark_eV": -6.1, "upper_mark_eV": -4.6}, "Ga 4s": {"electrons_per_atom": 1.1, "centre_eV": -6.87, "lower_mark_eV": -8.9, "upper_mark_eV": -3.0}, "Ga 4p": {"electrons_per_atom": 2.3, "centre_eV": -2.76, "lower_mark_eV": -6.8, "upper_mark_eV": -0.8}}, "states_at_the_fermi_level_per_eV_per_atom": 0.42, "mean_states_per_eV_per_atom_in_ranges_from_the_fermi_level": {"−1.5 to 0 eV": 0.49, "−0.3 to 0 eV": 0.41, "0 to 0.3 eV": 0.44, "0 to 1.5 eV": 0.41}, "shares_at_the_fermi_level_percent": {"Y 4d": 59, "Ga 4p": 29, "Ag 4d": 3, "Ga 4s": 2, "the rest": 7}, "states_at_the_fermi_level_per_eV_per_atom_of_its_element": {"Y 4d": 0.74, "Ag 4d": 0.077, "Ga 4s": 0.017, "Ga 4p": 0.24}}, "ground_state": {"method": "r²SCAN", "program": "our DFT code", "energy_above_hull_meV_per_atom": 13, "magnetic_order": "none"}, "notes_on_the_results": {"notes": ["Within 1.5 eV of the Fermi level the density of states, per eV and atom and averaged over about 0.1 eV, is highest (0.76) at −1.15 eV. It stays above half of that from −2.63 to −0.83 eV, which reaches beyond those 1.5 eV. Within 1.5 eV of the Fermi level it is lowest (0.30) at the upper end of that range.", "The remaining notes are on the crystal's structure and ground state.", "The crystal's relaxation moved far from the starting structure."]}, "run_times": {"this_property": ["Our DFT code, r²SCAN single point with density of states (24 atoms, 5×5×5 k-mesh, 9×9×9 k-mesh for the density of states): 55 s on 16 vCPUs (AMD EPYC)."]}}